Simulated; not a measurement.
{"property": "nucleation of a metal on a surface: a small cluster", "metal": "Pt", "atoms": 3, "substrate": "monolayer 1T-SnS₂", "series": ["Pt clusters on monolayer 1T-SnS₂, by the number of atoms", "Clusters of 3 atoms on monolayer 1T-SnS₂, by the metal", "Clusters of 3 Pt atoms, by the substrate"], "slab": "It's one free-standing layer. Its cell has 48 atoms.", "method": "Plane-wave PAW DFT, with a dipole correction, a 2×2 k-mesh and 0.03 eV of Gaussian smearing, from which the energies are extrapolated to none. r²SCAN+rVV10 (cutoff 570 eV) chose the structures. PBEsol (420 eV) and rev-vdW-DF2 (420 eV) relaxed those again wherever they give a value, with no wider search. Each of these has its own lattice constant. In the DFT code each final energy had a search for lower electronic states with collinear spins, which doesn't try every magnetic order. There is no spin–orbit, zero-point or thermal term, and no vibrations were calculated. The free atom is in each method's lowest state, which needn't be the real atom's.", "search": "The learned potentials PET-MAD-S v1.6.0 and PET-OMat-S v1.0.0 (with D3) and a third one relaxed 530 random, grown and altered starts, and any that split or came within 4.3 Å of its periodic image was dropped. r²SCAN+rVV10 at 450 eV on a 1×1 k-mesh shifted off Γ began to relax 4 of their low structures, and went on with 1, of which 1 had the full settings. A potential also chose some of the relaxations' steps, but every structure here ends on DFT's own forces (at most 0.06 eV/Å, or 0.08 in the other relaxed methods).", "definitions": "On the learned potentials most of this metal's clusters break bonds of this surface, so flat and heaped ones aren't compared. The energies are of the lowest structure that was met by relaxing clusters onto the surface, and include any reaction, so the binding against free atoms is only a lower bound. A positive binding is a gain.", "known_errors": "This method missed our own marks against measurements. In r²SCAN+rVV10, dimers' binding on metals had a median error of 47% (0.09 eV; always guessing the measured median gives 34%), too strong in 6 of 14, with the right sign in 10 of 11 changes over 0.1 eV. Lone atoms' binding, nearly all on metals, had a median error of 26% (0.53 eV; always guessing the measured median gives 15%), too strong in 21 of 26, with the right sign in 48 of 62 changes over 0.1 eV. Whether the flat cluster of six is the lower gave the observed wetting in 50 of 59 pairs, and wrongly said 'wets' in 9 and 'does not wet' in 0, while guessing that metals alone are wetted gets 50. No nitride, silica or passivated face was among these. A search of twice the effort from another seed, on 5 random pairs of this sort, ended over 0.1 eV lower for 3 of 10 structures and as much higher for 1 (by at most 0.6 eV, or 4% of that one's binding against free atoms).", "doubts": ["Some of these results are doubtful; see the notes after them."], "energies_eV": {"binding per atom, against lone adatoms": {"r²SCAN+rVV10": 0.68, "PBEsol": 0.63, "rev-vdW-DF2": 0.62}, "energy per atom over the bulk metal": {"r²SCAN+rVV10": 0.46, "PBEsol": 0.19, "rev-vdW-DF2": 0.23}, "binding per atom, against free atoms": {"r²SCAN+rVV10": 5.65, "PBEsol": 6.22, "rev-vdW-DF2": 5.68}}, "agreement_on_the_sign": {"binding per atom, against lone adatoms": "all 3 methods agree"}, "structures_in_r²SCAN+rVV10": {"surface_cell_ang": [[14.62, 0.0], [7.31, 12.66]], "lowest": {"shape": "planar", "distances_between_neighbours_ang": [2.63, 2.63, 2.63], "each_atom's_nearest_in_the_slab_ang": ["S 2.39, S 2.42, S 2.42, Sn 2.53", "S 2.39, S 2.42, S 2.42, Sn 2.53", "S 2.39, S 2.41, S 2.41, Sn 2.53"], "heights_over_the_clean_slab's_highest_atom_but_H_ang": [-0.08, -0.08, -0.08], "slab_bonds_parted": {"S–Sn": 3}, "largest_move_of_a_slab_atom_but_H_ang": 1.77, "bader_charge_e": 0.02, "atoms'_Hirshfeld_moments_muB": [0.0, 0.0, 0.0], "moment_of_the_cell_muB": 0.0, "highest_filled_and_lowest_empty_level_on_the_mesh_from_the_vacuum_eV": [-5.99, -5.11], "binding_within_the_cluster_lifted_off_and_frozen_eV": 6.88, "binding_of_that_frozen_cluster_to_the_slab_eV": 10.08, "distance_to_its_periodic_image_ang": 12.0, "atoms_from_its_middle_ang": ["Pt 0.00 1.52 0.00", "Pt 1.31 -0.76 0.00", "Pt -1.31 -0.76 0.00"], "nearest_slab_atoms_ang": ["S 0.00 0.00 1.84", "S -3.59 0.02 0.14", "S -1.77 -3.12 0.14", "S -1.82 3.10 0.14", "S 1.78 -3.13 0.14", "S 1.82 3.10 0.14", "S 3.59 0.03 0.14", "Sn 1.78 -1.03 -2.47", "Sn 0.00 2.05 -2.47", "Sn -1.77 -1.02 -2.48"]}}, "lone_adatom": {"binding_against_the_free_atom_eV": {"r²SCAN+rVV10": 4.97, "PBEsol": 5.59, "rev-vdW-DF2": 5.06}, "in_r²SCAN+rVV10": {"each_atom's_nearest_in_the_slab_ang": ["S 2.30, S 2.30, S 2.31, Sn 2.48"], "heights_over_the_clean_slab's_highest_atom_but_H_ang": [0.09], "largest_move_of_a_slab_atom_but_H_ang": 0.93, "bader_charge_e": -0.08, "atoms'_Hirshfeld_moments_muB": [0.0], "moment_of_the_cell_muB": 0.0, "highest_filled_and_lowest_empty_level_on_the_mesh_from_the_vacuum_eV": [-6.02, -5.13]}}, "free_atom's_unpaired_electrons": {"r²SCAN+rVV10": 2.0, "PBEsol": 2.0, "rev-vdW-DF2": 2.0, "HSE06+D3(BJ)": 2.0}, "bulk_metal_cohesive_energy_eV": {"r²SCAN+rVV10": 6.11, "PBEsol": 6.41, "rev-vdW-DF2": 5.9}, "clean_slab_in_r²SCAN+rVV10": {"band_edges_from_the_vacuum_on_a_3x3_mesh_through_Gamma_eV": [-7.12, -5.16]}, "other_runs": "Those of the lone adatom, the clean slab and the other references are in this pair's record of two atoms, and each smaller cluster's in its own.", "notes_on_the_results": {"doubts": ["On the learned potentials, bonds of the slab parted under 53% of the clusters of four that were let down on it. Such structures are many, so a lower one may well have been missed, for the lone adatom too.", "The program questioned the state or energy of the free atom in PBEsol (fractionally_occupied_shell) and the free atom in rev-vdW-DF2 (fractionally_occupied_shell)."]}, "run_times": ["relaxations with a learned potential, and not DFT, 2 runs (51 atoms): 5 to 11 s each on one shared H100.", "search for a cluster's structures on the learned potential PET-MAD-S v1.6.0 (51 atoms): 404 s on 8 vCPUs (AMD EPYC).", "search for a cluster's structures on the learned potential PET-OMat-S v1.0.0 (51 atoms): 431 s on 8 vCPUs (AMD EPYC).", "r²SCAN+rVV10 points of a first look at a cluster, in the DFT code, 2 runs (51 atoms): 128 to 147 s each on 8 vCPUs (Intel Xeon).", "r²SCAN+rVV10 points of a first look at a cluster (first steps chosen on PET-MAD-S v1.6.0, corrected to them), in the DFT code (51 atoms): 110 s on 8 vCPUs (AMD EPYC 9755).", "r²SCAN+rVV10 points of a first look at a cluster (first steps chosen on PET-OMat-S v1.0.0, corrected to them), in the DFT code (51 atoms): 300 s on 8 vCPUs (Intel Xeon).", "r²SCAN+rVV10 points that relax a cluster, in the DFT code (51 atoms): 44 s on 8 vCPUs (AMD EPYC).", "r²SCAN+rVV10 points that relax a cluster, with the search for lower states, in the DFT code (51 atoms): 441 s on 16 vCPUs (AMD EPYC).", "PBEsol points that relax a cluster, with the search for lower states, in the DFT code (51 atoms): 103 s on 16 vCPUs (AMD EPYC).", "rev-vdW-DF2 points that relax a cluster, with the search for lower states, in the DFT code (51 atoms): 248 s on 16 vCPUs (AMD EPYC 9755).", "r²SCAN+rVV10 single points of a cluster lifted off its slab, with the search for lower states, in the DFT code (3 atoms): 193 s on 8 vCPUs (AMD EPYC 9755)."]}